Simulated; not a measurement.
{"material": "amorphous Ge₃₈S₅₃.₃Te₈.₇", "family": "chalcogenide glasses", "design": {"Ge": 38, "As": 0, "Sb": 0, "Si": 0, "Ga": 0, "chalcogens": {"S": 86, "Te": 14}}, "nominal_atomic_percent": {"Ge": 38, "S": 53.32, "Te": 8.68}, "method": "One small cell of this glass, which a learned potential quenched from the melt. r²SCAN-D3 in the DFT code relaxed the atoms without spin, in a cell whose volume the potential had set, and HSE06 was run on the result. A gap lies between a cell's highest filled and lowest empty levels at Γ. The gap without tail states leaves about four orbitals per hundred atoms out of each band. The formation energy is from the elements' crystals, with no correction. The quench is many orders of magnitude faster than any real melt's, and the glass has no hydrogen or pores, so a deposited film may be denser or lighter. This composition may crystallise or unmix when it is really melted. In tests r²SCAN-D3 lowered the potential's resting cells by 20 to 75 meV/atom, so the potential's structures are approximate.", "check_against_measurements": "None of these values has been checked against measurements.", "atoms_in_the_cell": {"Ge": 30, "S": 42, "Te": 7}, "shows_crystalline_order": false, "formation_energy_ev_per_atom": -0.217, "r2scan_gap_ev": 1.338, "r2scan_gap_without_tail_states_ev": 1.816, "hse06_gap_ev": 1.813, "hse06_gap_without_tail_states_ev": 2.355, "relaxation": {"converged": true, "steps": 13, "energy_change_ev": -2.399, "largest_force_left_ev_per_angstrom": 0.053}, "structure_from_the_learned_potential": {"cubic_cell_side_angstrom": 13.027, "positions_angstrom": {"Ge": [[1.257, 7.894, 5.805], [9.972, 8.755, 3.325], [0.139, 5.095, 11.225], [12.034, 10.184, 3.703], [7.711, 12.739, 12.671], [6.521, 0.559, 7.866], [1.361, 10.987, 12.12], [8.162, 6.557, 8.753], [3.65, 12.191, 9.411], [10.938, 5.847, 9.442], [4.557, 12.243, 5.824], [3.982, 2.478, 8.381], [9.258, 10.634, 6.254], [1.883, 3.415, 0.805], [5.313, 7.136, 3.215], [12.926, 0.469, 1.17], [4.867, 3.194, 2.614], [3.005, 0.86, 3.383], [5.44, 7.103, 6.709], [0.748, 0.767, 6.645], [1.967, 7.86, 12.238], [11.447, 2.577, 3.698], [6.191, 10.634, 11.272], [10.122, 0.836, 7.008], [4.596, 5.745, 0.29], [7.342, 7.882, 0.445], [5.087, 4.775, 8.412], [0.348, 1.521, 10.26], [9.624, 1.437, 1.098], [12.103, 6.134, 4.045]], "S": [[12.481, 0.579, 3.37], [9.433, 12.748, 5.245], [2.136, 12.848, 10.969], [7.922, 1.925, 12.736], [2.924, 3.215, 3.735], [5.195, 0.845, 9.788], [12.317, 4.377, 2.644], [8.26, 9.754, 4.34], [6.166, 8.856, 2.038], [6.632, 8.475, 11.455], [1.018, 9.261, 10.725], [3.864, 6.691, 8.206], [5.276, 1.031, 2.737], [9.259, 12.253, 1.19], [5.723, 11.824, 0.08], [6.052, 5.001, 6.321], [8.024, 11.776, 10.671], [0.362, 6.46, 13.003], [4.351, 3.47, 0.345], [11.075, 4.307, 11.044], [9.703, 5.318, 7.661], [4.487, 10.22, 9.907], [2.1, 0.991, 0.982], [6.856, 5.695, 0.383], [1.657, 3.45, 11.367], [3.636, 6.556, 11.464], [3.484, 6.46, 2.102], [11.608, 1.977, 0.164], [8.426, 1.642, 8.275], [9.303, 2.492, 3.039], [4.644, 8.288, 5.015], [6.767, 5.218, 9.872], [0.105, 5.842, 5.974], [0.114, 6.205, 9.273], [12.498, 11.522, 0.19], [6.42, 11.513, 7.173], [2.781, 11.89, 7.39], [9.648, 7.503, 10.163], [7.148, 8.206, 7.648], [9.969, 6.695, 4.305], [5.048, 1.619, 6.471], [1.645, 2.257, 8.301]], "Te": [[9.851, 8.335, 0.731], [2.885, 9.76, 0.774], [12.153, 9.704, 6.282], [0.599, 8.1, 3.078], [11.961, 12.537, 8.353], [6.742, 4.907, 3.447], [11.63, 2.882, 6.289]]}}, "structure_relaxed_by_dft": {"cubic_cell_side_angstrom": 13.027, "positions_angstrom": {"Ge": [[1.151, 7.618, 6.167], [10.281, 8.528, 3.489], [0.1, 5.313, 11.302], [12.358, 9.925, 3.803], [7.723, 12.932, 12.5], [6.456, 0.507, 7.636], [1.535, 11.128, 12.148], [7.935, 6.391, 8.916], [3.614, 12.222, 9.375], [10.78, 6.003, 9.605], [4.414, 12.157, 5.729], [3.708, 2.286, 7.865], [9.42, 10.133, 6.589], [1.982, 3.828, 0.782], [5.638, 7.088, 3.072], [12.938, 0.626, 1.197], [5.106, 3.472, 2.456], [3.082, 1.378, 3.451], [5.438, 6.721, 6.619], [0.209, 0.721, 7.115], [2.024, 8.048, 12.202], [11.359, 2.318, 3.751], [6.18, 10.805, 11.245], [9.93, 0.613, 7.116], [4.735, 5.968, 12.973], [7.526, 8.091, 0.427], [5.181, 4.35, 8.23], [13.008, 1.517, 10.455], [9.587, 1.487, 1.041], [12.327, 5.777, 4.242]], "S": [[12.25, 0.276, 3.29], [9.569, 12.288, 5.478], [2.254, 12.954, 11.001], [8.01, 2.111, 12.615], [3.251, 3.722, 3.627], [5.077, 0.957, 9.468], [12.634, 3.952, 2.927], [8.545, 9.354, 4.581], [6.444, 8.946, 2.162], [6.615, 8.691, 11.508], [1.024, 9.46, 10.747], [3.723, 6.093, 7.865], [5.269, 1.288, 2.525], [9.253, 12.319, 0.979], [5.697, 12.108, 12.979], [6.37, 4.735, 6.336], [7.959, 11.95, 10.508], [0.438, 6.695, 0.036], [4.448, 3.709, 0.178], [11.046, 4.519, 11.268], [9.605, 5.295, 7.866], [4.522, 10.298, 9.853], [2.034, 1.33, 1.073], [6.942, 5.982, 12.912], [1.586, 3.688, 11.415], [3.61, 6.788, 11.222], [3.783, 6.703, 1.817], [11.577, 2.115, 0.236], [8.206, 1.705, 8.13], [9.229, 2.337, 3.054], [4.688, 7.933, 4.908], [6.6, 4.879, 9.91], [0.2, 5.482, 6.22], [12.965, 6.491, 9.397], [12.614, 11.773, 0.012], [6.308, 11.474, 7.023], [2.631, 12.098, 7.432], [9.322, 7.548, 10.272], [6.901, 7.976, 7.757], [10.218, 6.383, 4.33], [5.18, 1.481, 6.068], [0.725, 2.457, 8.572]], "Te": [[10.012, 8.272, 0.814], [3.031, 9.818, 0.771], [12.206, 9.642, 6.456], [0.826, 7.703, 3.361], [11.423, 12.585, 8.968], [7.143, 4.955, 3.15], [11.256, 2.718, 6.28]]}}, "run_times": ["a learned potential's quench at 0.5 K/ps in LAMMPS, 4 melts to a run, 4 runs (399 to 401 atoms): 5,329 to 8,900 s each on 4 vCPUs (AMD EPYC, Intel Xeon).", "a learned potential's quench of 6 small cells in LAMMPS (79 atoms): 324 s on 4 vCPUs (AMD EPYC).", "r²SCAN-D3 relaxation, 6 runs (79 to 82 atoms): 96 to 265 s each on 16 vCPUs (AMD EPYC, Intel Xeon).", "r²SCAN-D3 single point, 6 runs (79 to 82 atoms): 7 to 12 s each on 16 vCPUs (AMD EPYC).", "HSE06 single point, 6 runs (79 to 82 atoms): 16 to 31 s each on 16 vCPUs (AMD EPYC)."]}